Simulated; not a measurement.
{"series": "Adsorption of the compounds MCl3 on β-Si₃N₄(0001) with 6.0 NH₂ and 6.0 NH per nm², beyond DFT", "what_changes": "the central atom M", "about": "These values are gathered from the members' own records, and the series may have further members that aren't given here. A pair of members is compared in the methods that have both. The methods disagree on it if two put it in opposite orders, each by more than any stated margin, and it's otherwise too close to tell if one is within that margin. Signs are counted likewise. A percentage is null where the mean size is within the margin. Agreement between methods doesn't show that they're right.", "quantities": [{"quantity": "adsorption energy, in eV", "methods_and_checks": ["Plane-wave PAW DFT, with one adsorbate in a periodic slab's cell. A learned potential proposed the poses, r²SCAN+rVV10 relaxed the best, and the other functionals took its lowest structure, which they relaxed again on metals and left as it was elsewhere, so another form may be lower in them. Each value is for the lowest structure found in which the adsorbate stays whole, counted from the clean slab and the free adsorbate, and is negative for binding. A member that reacted in every start, or in effect in its lowest structure, is missing. Reactions weren't searched for and no barrier was calculated, so a member with no remark on a lower product may be only metastable too. Members can also differ in their cell, as each one's coverage shows, and unlike surfaces in their slab's thickness and in how fully they're ended. The methods beyond DFT are single points on r²SCAN+rVV10's structures. The RPA takes the whole slab and PBEsol's orbitals, and rSE adds renormalised single excitations. A CCSD(T)-corrected value is RPA+rSE's on the slab, or failing that r²SCAN+rVV10's, plus CCSD(T)'s difference from it on a capped cluster."], "members": [{"member": "BCl3", "note": "0.7 per nm²; B bonded to the surface's N at 1.57 Å, hydrogen-bonded; in r²SCAN+rVV10 its class is unchecked against measurements; in CCSD(T) its class is unchecked against measurements", "CCSD(T)-corrected": -1.64, "RPA+rSE": -1.59, "RPA": -1.51, "r²SCAN+rVV10": -1.67, "rev-vdW-DF2": -1.53, "RPBE-D3": -1.55, "HSE06-D3": -1.82, "ωB97M-V": -1.73}, {"member": "AlCl3", "note": "0.7 per nm²; Al bonded to the surface's N at 1.92 Å; counted from the monomer, though its vapour can be largely dimers; in r²SCAN+rVV10 its class is unchecked against measurements; in CCSD(T) its class is unchecked against measurements", "CCSD(T)-corrected": -2.3, "RPA+rSE": -2.27, "RPA": -2.17, "r²SCAN+rVV10": -2.4, "rev-vdW-DF2": -2.18, "RPBE-D3": -2.24, "HSE06-D3": -2.56, "ωB97M-V": -2.38}], "agreement": {"margin": 0.05, "all methods": {"on_each_member's_sign": {"agree": 2, "disagree": 0}, "on_each_pair's_order": {"agree": 1, "disagree": 0}}, "RPA+rSE against CCSD(T)-corrected": {"on_each_member's_sign": {"agree": 2, "disagree": 0}, "on_each_pair's_order": {"agree": 1, "disagree": 0}, "mean_difference": 0.04, "mean_absolute_difference_as_percent_of_the_mean_size": 2.0, "mean_absolute_difference_in_changes_between_members_as_percent_of_their_mean_size": 3.0}, "RPA against CCSD(T)-corrected": {"on_each_member's_sign": {"agree": 2, "disagree": 0}, "on_each_pair's_order": {"agree": 1, "disagree": 0}, "mean_difference": 0.13, "mean_absolute_difference_as_percent_of_the_mean_size": 6.6, "mean_absolute_difference_in_changes_between_members_as_percent_of_their_mean_size": 0.0}, "r²SCAN+rVV10 against CCSD(T)-corrected": {"on_each_member's_sign": {"agree": 2, "disagree": 0}, "on_each_pair's_order": {"agree": 1, "disagree": 0}, "mean_difference": -0.065, "mean_absolute_difference_as_percent_of_the_mean_size": 3.3, "mean_absolute_difference_in_changes_between_members_as_percent_of_their_mean_size": 10.6}, "rev-vdW-DF2 against CCSD(T)-corrected": {"on_each_member's_sign": {"agree": 2, "disagree": 0}, "on_each_pair's_order": {"agree": 1, "disagree": 0}, "mean_difference": 0.115, "mean_absolute_difference_as_percent_of_the_mean_size": 5.8, "mean_absolute_difference_in_changes_between_members_as_percent_of_their_mean_size": 1.5}, "RPBE-D3 against CCSD(T)-corrected": {"on_each_member's_sign": {"agree": 2, "disagree": 0}, "on_each_pair's_order": {"agree": 1, "disagree": 0}, "mean_difference": 0.075, "mean_absolute_difference_as_percent_of_the_mean_size": 3.8, "mean_absolute_difference_in_changes_between_members_as_percent_of_their_mean_size": 4.5}, "HSE06-D3 against CCSD(T)-corrected": {"on_each_member's_sign": {"agree": 2, "disagree": 0}, "on_each_pair's_order": {"agree": 1, "disagree": 0}, "mean_difference": -0.22, "mean_absolute_difference_as_percent_of_the_mean_size": 11.2, "mean_absolute_difference_in_changes_between_members_as_percent_of_their_mean_size": 12.1}, "ωB97M-V against CCSD(T)-corrected": {"on_each_member's_sign": {"agree": 2, "disagree": 0}, "on_each_pair's_order": {"agree": 1, "disagree": 0}, "mean_difference": -0.085, "mean_absolute_difference_as_percent_of_the_mean_size": 4.3, "mean_absolute_difference_in_changes_between_members_as_percent_of_their_mean_size": 1.5}}}]}